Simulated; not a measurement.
{"material": "I4/mmm MoSi₂(001) on Fm-3m PbS(100)", "family": "metals on semiconductors and insulators", "design": {"substrate": "PbS", "film": "MoSi2", "fit": 1}, "method": "One abrupt interface between two stoichiometric slabs in vacuum, at 0 K, with the film strained to the substrate. Indices are on the axes of each space group's standard setting. Each crystal was relaxed beforehand in r²SCAN+rVV10 in VASP. The learned potential PET-MAD ranked its faces and endings, and with D3 chose the arrangement, and but for magnetic metals and some other magnets set the film's thinning and inner displacements and each slab's far face, which DFT holds as they are. r²SCAN+rVV10 in our DFT code (PAW, 480 eV, dipole correction) relaxed up to 6 Å on each side of the interface, and the same atoms of each slab alone, for up to three pairs of endings. The values are those of the pair with the highest work of separation less the cost of its two cuts, which is the potential's. Band edges are those of the unstrained bulk crystals in HSE06, plus any spin–orbit shift, lined up by the atoms' potentials in each slab's middle, and followed to the interface along any field there. The spin–orbit shifts of PbS are HSE06's own, on that build. They're how far the whole zone's edges move, against the mean potential, when the coupling is turned on.", "check_against_measurements": {"summary": "The barriers were compared with published measurements on 249 pairs, whatever face was measured and with a pair's two barriers related by its measured gap, and were 0.45 eV off for electrons and 0.53 for holes (root mean square), with the largest misses on wide gaps. Their differences between two substrates under one metal beat predicting none, though for electrons only narrowly without the gaps of over 5 eV, but those between two metals on one substrate didn't: they were 0.44 eV off against 0.38, though 70% of those measured at 0.2 eV or more had the right sign. The works were compared with those of 62 pairs, mostly from liquid drops on ceramics or glass and then raised by 28% (the median by which the solid metals' calculated surface energies exceed their liquids' measured surface tensions), and were 0.76 J/m² too high on average, most of all on nitrides, SiC and diamond, and their differences were worse than predicting none (1.04 against 0.54 J/m²). The dipole is unchecked. Where two metals' barriers were calculated to differ by 0.65 eV or more, the measured difference was typically a third of that, so a ranking of metals is the calculation's, and may not hold in real contacts. The 25 electron barriers that were calculated at 0.6 eV or less, with 1.5 eV or more for holes, were 0.5 eV too low on average. About a fifth of the library was added after this comparison: most of its magnets, ordered alloys and semimetals, every crystal of over 24 atoms, and those with Pr, Nd or a noble gas. Eleven electron barriers with those metals, seven of them Cr's, were then 0.77 eV off, or 0.43 without Cr on BN, which was 2.2 eV too low. Three more were stopped unfinished.", "properties": {"electron barrier": {"bar": "missed, with an error in a change of substrate of 0.63 eV, against a bar of 0.40 and 1.31 for predicting no change", "least_change_taken_as_resolved": "0.65 eV"}, "hole barrier": {"bar": "missed, with an error in a change of substrate of 0.80 eV, against a bar of 0.40 and 1.71 for predicting no change", "least_change_taken_as_resolved": "0.8 eV"}}, "failed": {"a barrier's change between two metals on one substrate": "an error of 0.44 eV, against a bar of 0.40 and 0.38 for predicting no change", "work of separation": "an error in a change of 1.04 J/m², against a bar of 0.45 and 0.54 for predicting no change"}}, "known_limit": "Against measurements of liquid metals on crystals with a gap, this method's works of separation did worse than predicting no change. They are those of ideal, clean faces, and can be many times the measured ones, above all on diamond, SiC and nitrides. Our DFT code often warns that a k-mesh, which is shifted off Γ, lacks the crystal's symmetry. For 107 bulk crystals with that warning, the HSE06 gaps were within 0.1 eV of VASP's. Its effect on the slabs is untested.", "warnings": ["Nothing tests how far the two crystals would react in time, or whether this interface could be grown. Other faces, endings or oxygen contents can give very different values."], "caution": "Some of these results are doubtful; see the notes after them.", "substrate": {"formula": "PbS", "space_group": "Fm-3m", "lattice_lengths_A": [5.944, 5.944, 5.944], "face": "(100)", "cells_in_the_ending": 1, "outer_planes_before_relaxing": "PbS, PbS at 3.0 Å", "on_the_relaxed_bare_face": "each element's outermost atom lies at a depth of 0.0 Å for Pb and 0.0 Å for S", "hse06_gap_eV": 0.3, "r2scan_rvv10_gap_without_spin_orbit_coupling_eV": 0.59, "spin_orbit_coupling_included": true, "bare_ionisation_energy_eV": 4.4, "bare_electron_affinity_eV": 4.1}, "film": {"formula": "MoSi2", "space_group": "I4/mmm", "lattice_lengths_A": [3.198, 3.198, 7.817], "face": "(001)", "cells_in_the_ending": 1, "outer_planes_before_relaxing": "Si, Mo at 1.3 Å, Si at 2.6 Å", "on_the_relaxed_bare_face": "each element's outermost atom lies at a depth of 0.0 Å for Si and 1.2 Å for Mo", "note": "The lattice lengths are the unstrained crystal's, and the bare levels the strained film's.", "bare_work_function_eV": 4.61}, "fit": "9 cells of MoSi₂(001) on 5 of PbS(100), with [010] along [01-3], in 88.3 Å² and 161 atoms; the film is strained by −2.0% and −2.0% in the plane and +1.1% along its normal", "values": {"electron_barrier_eV": 0.06, "hole_barrier_eV": 0.24, "work_of_separation_J_per_m2": 1.09, "shortest_distance_across_A": 2.17, "interface_dipole_eV": 0.44}, "standard_errors": {}, "definitions": {"electron_barrier_eV": "The substrate's conduction edge less the Fermi level.", "hole_barrier_eV": "The Fermi level less the substrate's valence edge.", "work_of_separation_J_per_m2": "The energy to part the interface into two relaxed slabs, with the film still strained.", "shortest_distance_across_A": "The shortest distance between an atom of the substrate and one of the film.", "interface_dipole_eV": "How far joining raises the film's levels against the substrate's, from where a common vacuum level puts them."}, "search": ["the learned potential PET-MAD, with D3's dispersion, relaxed 32 placings, and has a work of separation of 0.99 J/m² for this one", "PbS ends, before relaxing and in one cell of its face, in PbS, PbS at 3.0 Å", "MoSi₂ ends, before relaxing and in one cell of its face, in Si, Mo at 1.3 Å, Si at 2.6 Å"], "other_endings": [], "bonding": "shortest distance across 2.17 Å (Si–S, the film's atom first); contacts within 1.17 times their covalent radii and 0.7 Å of both atoms' shortest: Si–S 4.5 per nm² at 2.17 Å, Si–Pb 10.2 per nm² at 2.74–3.01 Å", "structure": {"cell_A": [[4.203, 8.407, 0.0], [-8.407, 4.203, 0.0], [0.0, 0.0, 48.0]], "symbols": "Pb S Pb S Pb S Pb S Pb S Pb S Pb S Pb S Pb S Pb S Pb S Pb S Pb S Pb S Pb S Pb S Pb S Pb S Pb S Pb S Pb S Pb S Pb S Pb S Pb S Pb S Pb S Pb S Pb S Pb S Pb S Pb S Pb S Pb S Pb S Pb S Pb S Pb S Pb S Pb S Si Mo Si Si Mo Si Si Mo Si Si Mo Si Si Mo Si Si Mo Si Si Mo Si Si Mo Si Si Mo Si Si Mo Si Si Mo Si Si Mo Si Si Mo Si Si Mo Si Si Mo Si Si Mo Si Si Mo Si Si Mo Si Si Mo Si Si Mo Si Si Mo Si Si Mo Si Si Mo Si Si Mo Si Si Mo Si Si Mo Si Si Mo Si", "substrate_atoms": 80, "positions_from_the_learned_potential_A": [[-2.1, 6.31, 7.0], [-4.2, 4.21, 7.04], [-4.2, 4.2, 9.82], [-2.1, 6.3, 9.77], [-2.1, 6.3, 12.93], [-4.2, 4.2, 12.93], [-4.2, 4.2, 15.9], [-2.1, 6.3, 15.9], [-2.1, 6.3, 18.87], [-4.2, 4.2, 18.87], [-4.2, 4.2, 21.84], [-2.1, 6.3, 21.84], [-2.16, 6.29, 24.72], [-4.19, 4.24, 24.71], [-5.03, 4.34, 28.37], [-2.49, 5.57, 28.47], [-2.1, 10.51, 7.0], [-4.2, 8.41, 7.04], [-4.2, 8.4, 9.82], [-2.1, 10.51, 9.77], [-2.1, 10.51, 12.93], [-4.2, 8.41, 12.93], [-4.2, 8.41, 15.9], [-2.1, 10.51, 15.9], [-2.1, 10.51, 18.87], [-4.2, 8.41, 18.87], [-4.2, 8.41, 21.84], [-2.1, 10.51, 21.84], [-2.12, 10.51, 24.71], [-4.21, 8.36, 24.71], [-3.48, 8.28, 28.38], [-2.15, 10.51, 27.38], [-6.3, 6.31, 7.0], [-8.4, 4.21, 7.04], [-4.2, 12.61, 9.82], [-6.3, 6.3, 9.77], [-6.3, 6.3, 12.93], [0.0, 0.0, 12.93], [0.0, 0.0, 15.9], [-6.3, 6.3, 15.9], [-6.3, 6.3, 18.87], [0.0, 0.0, 18.87], [0.0, 0.0, 21.84], [-6.3, 6.3, 21.84], [-6.28, 6.32, 24.71], [4.17, 8.42, 24.7], [-4.38, 11.84, 28.38], [-6.02, 7.05, 28.47], [2.11, 6.31, 7.0], [0.01, 4.21, 7.04], [0.0, 4.2, 9.82], [2.11, 6.3, 9.77], [2.1, 6.3, 12.93], [0.0, 4.2, 12.93], [0.0, 4.2, 15.9], [2.1, 6.3, 15.9], [2.1, 6.3, 18.87], [0.0, 4.2, 18.87], [0.0, 4.2, 21.84], [2.1, 6.3, 21.84], [2.08, 6.35, 24.71], [0.02, 4.21, 24.61], [-0.05, 4.21, 27.93], [1.31, 6.64, 28.47], [-2.1, 2.1, 7.0], [0.01, 8.41, 7.04], [0.0, 8.4, 9.82], [-2.1, 2.1, 9.77], [-2.1, 2.1, 12.93], [0.0, 8.41, 12.93], [0.0, 8.41, 15.9], [-2.1, 2.1, 15.9], [-2.1, 2.1, 18.87], [0.0, 8.41, 18.87], [0.0, 8.41, 21.84], [-2.1, 2.1, 21.84], [-2.1, 2.06, 24.72], [0.06, 8.4, 24.71], [0.09, 9.18, 28.38], [-1.4, 1.77, 28.46], [-2.85, 5.61, 41.0], [-4.95, 4.91, 39.72], [-2.85, 5.61, 38.47], [-0.75, 6.31, 37.16], [-2.85, 5.61, 35.87], [-4.95, 4.91, 34.56], [-2.86, 5.62, 33.26], [-4.93, 4.92, 31.93], [-2.74, 5.59, 30.63], [-1.44, 8.41, 41.0], [-3.55, 7.71, 39.72], [-1.45, 8.41, 38.47], [0.65, 9.11, 37.16], [-1.45, 8.41, 35.87], [-3.55, 7.71, 34.56], [-1.45, 8.41, 33.23], [-3.57, 7.7, 31.93], [-1.45, 8.31, 30.68], [-4.25, 2.81, 41.0], [-2.15, 10.51, 39.72], [-4.25, 2.81, 38.47], [-2.15, 3.51, 37.16], [-4.25, 2.81, 35.87], [-2.15, 10.51, 34.55], [-4.25, 2.8, 33.23], [-2.15, 10.51, 31.98], [-4.15, 2.81, 30.67], [-0.04, 4.21, 41.0], [-2.15, 3.51, 39.72], [-0.05, 4.21, 38.47], [2.05, 4.91, 37.16], [-0.05, 4.21, 35.87], [-2.16, 3.51, 34.58], [-0.05, 4.21, 33.29], [-2.14, 3.52, 32.05], [-0.05, 4.21, 30.7], [1.36, 7.01, 41.0], [-0.75, 6.31, 39.72], [1.36, 7.01, 38.47], [3.45, 7.71, 37.16], [1.35, 7.01, 35.87], [-0.75, 6.31, 34.57], [1.36, 7.01, 33.26], [-0.74, 6.3, 32.05], [1.34, 6.89, 30.63], [-1.44, 1.41, 41.0], [0.66, 9.11, 39.72], [-1.45, 1.41, 38.47], [0.65, 2.11, 37.16], [-1.45, 1.41, 35.87], [0.65, 9.11, 34.56], [-1.46, 1.4, 33.26], [0.66, 9.09, 31.93], [-1.43, 1.52, 30.63], [-5.65, 7.01, 41.0], [0.66, 2.11, 39.72], [-5.65, 7.01, 38.47], [-3.55, 7.71, 37.16], [-5.65, 7.01, 35.87], [0.65, 2.1, 34.58], [-5.65, 7.0, 33.26], [0.64, 2.11, 32.05], [-5.77, 7.03, 30.63], [-4.25, 9.81, 41.0], [2.06, 4.91, 39.72], [-4.25, 9.81, 38.47], [-2.15, 10.51, 37.16], [-4.25, 9.81, 35.87], [2.06, 4.91, 34.57], [-4.25, 9.82, 33.23], [2.04, 4.89, 32.05], [-4.35, 9.81, 30.68], [-7.05, 4.21, 41.0], [3.46, 7.71, 39.72], [-7.05, 4.21, 38.47], [-4.95, 4.91, 37.16], [-7.06, 4.21, 35.87], [3.46, 7.71, 34.56], [-7.05, 4.2, 33.23], [3.44, 7.73, 31.93], [-7.05, 4.31, 30.68]], "relaxed_positions_A": [[-2.1, 6.31, 7.0], [-4.2, 4.21, 7.04], [-4.2, 4.2, 9.82], [-2.1, 6.3, 9.77], [-2.1, 6.3, 12.93], [-4.2, 4.2, 12.93], [-4.2, 4.2, 15.9], [-2.1, 6.3, 15.9], [-2.1, 6.3, 18.87], [-4.2, 4.2, 18.87], [-4.2, 4.2, 21.84], [-2.1, 6.3, 21.84], [-2.14, 6.29, 24.72], [-4.2, 4.24, 24.76], [-5.07, 4.35, 28.35], [-2.5, 5.53, 28.44], [-2.1, 10.51, 7.0], [-4.2, 8.41, 7.04], [-4.2, 8.4, 9.82], [-2.1, 10.51, 9.77], [-2.1, 10.51, 12.93], [-4.2, 8.41, 12.93], [-4.2, 8.41, 15.9], [-2.1, 10.51, 15.9], [-2.1, 10.51, 18.87], [-4.2, 8.41, 18.87], [-4.2, 8.41, 21.84], [-2.1, 10.51, 21.84], [-2.1, 10.51, 24.66], [-4.2, 8.36, 24.75], [-3.43, 8.27, 28.35], [-2.15, 10.51, 27.34], [-6.3, 6.31, 7.0], [-8.4, 4.21, 7.04], [-4.2, 12.61, 9.82], [-6.3, 6.3, 9.77], [-6.3, 6.3, 12.93], [0.0, 0.0, 12.93], [0.0, 0.0, 15.9], [-6.3, 6.3, 15.9], [-6.3, 6.3, 18.87], [0.0, 0.0, 18.87], [0.0, 0.0, 21.84], [-6.3, 6.3, 21.84], [-6.28, 6.32, 24.72], [4.17, 8.41, 24.75], [-4.39, 11.79, 28.35], [-6.0, 7.09, 28.44], [2.11, 6.31, 7.0], [0.01, 4.21, 7.04], [0.0, 4.2, 9.82], [2.11, 6.3, 9.77], [2.1, 6.3, 12.93], [0.0, 4.2, 12.93], [0.0, 4.2, 15.9], [2.1, 6.3, 15.9], [2.1, 6.3, 18.87], [0.0, 4.2, 18.87], [0.0, 4.2, 21.84], [2.1, 6.3, 21.84], [2.08, 6.34, 24.72], [0.01, 4.2, 24.6], [-0.05, 4.21, 27.93], [1.27, 6.66, 28.44], [-2.1, 2.1, 7.0], [0.01, 8.41, 7.04], [0.0, 8.4, 9.82], [-2.1, 2.1, 9.77], [-2.1, 2.1, 12.93], [0.0, 8.41, 12.93], [0.0, 8.41, 15.9], [-2.1, 2.1, 15.9], [-2.1, 2.1, 18.87], [0.0, 8.41, 18.87], [0.0, 8.41, 21.84], [-2.1, 2.1, 21.84], [-2.09, 2.06, 24.72], [0.04, 8.41, 24.76], [0.1, 9.23, 28.35], [-1.37, 1.75, 28.44], [-2.84, 5.61, 41.02], [-4.95, 4.91, 39.74], [-2.85, 5.61, 38.48], [-0.75, 6.31, 37.17], [-2.85, 5.61, 35.88], [-4.95, 4.9, 34.55], [-2.86, 5.62, 33.25], [-4.93, 4.92, 31.91], [-2.72, 5.59, 30.6], [-1.44, 8.41, 41.02], [-3.55, 7.71, 39.74], [-1.44, 8.41, 38.48], [0.65, 9.11, 37.17], [-1.45, 8.41, 35.88], [-3.55, 7.71, 34.55], [-1.46, 8.42, 33.21], [-3.57, 7.7, 31.91], [-1.46, 8.31, 30.62], [-4.24, 2.81, 41.02], [-2.14, 10.51, 39.74], [-4.25, 2.81, 38.48], [-2.15, 3.51, 37.17], [-4.25, 2.81, 35.88], [-2.15, 10.51, 34.54], [-4.26, 2.79, 33.21], [-2.15, 10.51, 31.94], [-4.15, 2.8, 30.62], [-0.04, 4.21, 41.02], [-2.14, 3.51, 39.74], [-0.04, 4.21, 38.48], [2.05, 4.91, 37.17], [-0.05, 4.21, 35.88], [-2.16, 3.51, 34.57], [-0.05, 4.21, 33.27], [-2.14, 3.52, 32.02], [-0.05, 4.21, 30.67], [1.36, 7.01, 41.02], [-0.74, 6.31, 39.74], [1.36, 7.01, 38.48], [3.46, 7.71, 37.17], [1.35, 7.01, 35.88], [-0.75, 6.32, 34.57], [1.37, 7.02, 33.25], [-0.74, 6.3, 32.02], [1.33, 6.88, 30.6], [-1.44, 1.41, 41.02], [0.66, 9.11, 39.74], [-1.44, 1.41, 38.48], [0.65, 2.11, 37.17], [-1.45, 1.4, 35.88], [0.65, 9.11, 34.55], [-1.47, 1.39, 33.25], [0.66, 9.09, 31.91], [-1.43, 1.53, 30.6], [-5.64, 7.01, 41.02], [0.66, 2.11, 39.74], [-5.65, 7.01, 38.48], [-3.55, 7.71, 37.17], [-5.65, 7.01, 35.88], [0.65, 2.1, 34.57], [-5.64, 6.99, 33.25], [0.64, 2.11, 32.02], [-5.78, 7.03, 30.6], [-4.24, 9.81, 41.02], [2.06, 4.91, 39.74], [-4.25, 9.81, 38.48], [-2.15, 10.51, 37.17], [-4.25, 9.81, 35.88], [2.06, 4.91, 34.57], [-4.24, 9.82, 33.21], [2.05, 4.89, 32.02], [-4.35, 9.82, 30.62], [-7.05, 4.21, 41.02], [3.46, 7.71, 39.74], [-7.05, 4.21, 38.48], [-4.95, 4.91, 37.17], [-7.05, 4.21, 35.88], [3.46, 7.71, 34.55], [-7.04, 4.2, 33.21], [3.45, 7.73, 31.91], [-7.04, 4.31, 30.62]], "largest_force_eV_per_A": 0.044}, "notes_on_the_results": {"warnings": ["Spin–orbit coupling may close or invert PbS's gap, so its edges may be out by a few tenths of an eV.", "The comparison with measurements had no search of the whole zone, and took every spin–orbit shift from r²SCAN, so it doesn't test how the edges of PbS are found here."]}, "run_times": ["structure search with the learned potential PET-MAD and D3 (161 atoms): 288 s on 16 vCPUs (AMD EPYC).", "r²SCAN+rVV10 potentials and edges of a bulk crystal in our DFT code (2 atoms): 5 s on 16 vCPUs (AMD EPYC).", "HSE06 band edges of a bulk crystal in our DFT code (2 atoms): 8 s on 16 vCPUs (AMD EPYC).", "r²SCAN+rVV10 relaxation of a slab in our DFT code, 3 runs (80 to 161 atoms): 26 to 256 s each on 16 vCPUs (AMD EPYC).", "r²SCAN+rVV10 single point of a slab in our DFT code (161 atoms): 226 s on 60 vCPUs (AMD EPYC).", "r²SCAN+rVV10 single point of a slab in our DFT code, 2 runs (80 to 81 atoms): 54 to 62 s each on 16 vCPUs (AMD EPYC).", "HSE06 band edges of PbS, at listed points and over the zone, in our DFT code (2 atoms): 9 s on 16 vCPUs (AMD EPYC).", "HSE06 band edges of PbS over the zone, without and with spin–orbit coupling, each started from r²SCAN, in our DFT code (2 atoms): 54 s on 16 vCPUs (Intel Xeon)."]}